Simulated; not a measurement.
{"series": "Slip in B20 RhSi", "what_changes": "the fault or slip", "about": "These values are gathered from the members' own records, and the series may have further members that aren't given here. A pair of members is compared in the methods that have both. The methods disagree on it if two put it in opposite orders, each by more than any stated margin, and it's otherwise too close to tell if one is within that margin. Signs are counted likewise. A percentage is null where the mean size is within the margin. Agreement between methods doesn't show that they're right.", "quantities": [{"quantity": "the highest energy on the straight path, in mJ/m²", "methods_and_checks": ["r²SCAN relaxed a member in the DFT code, with plane waves and PAW, and any other functional is a single point on that structure, scaled to its own volume but for HSE06 and TASK. The energy of slip hasn't been checked against measurements."], "members": [{"member": "slip by [0 1 0] on (0 0 1)", "r2SCAN": 1113.0, "PBEsol": 1156.0, "RPBE": 965.0, "LDA": 1159.0}, {"member": "slip by [1 0 0] on (0 0 1)", "r2SCAN": 1724.0, "PBEsol": 1861.0, "RPBE": 1533.0, "LDA": 1883.0}, {"member": "slip by [1 1 0] on (0 0 1)", "r2SCAN": 2120.0, "PBEsol": 2277.0, "RPBE": 1885.0, "LDA": 2308.0}], "agreement": {"margin": 5.0, "all methods": {"on_each_member's_sign": {"agree": 3, "disagree": 0}, "on_each_pair's_order": {"agree": 3, "disagree": 0}}, "PBEsol against r2SCAN": {"on_each_member's_sign": {"agree": 3, "disagree": 0}, "on_each_pair's_order": {"agree": 3, "disagree": 0}, "mean_difference": 112.0, "mean_absolute_difference_as_percent_of_the_mean_size": 6.8, "mean_absolute_difference_in_changes_between_members_as_percent_of_their_mean_size": 11.3}, "RPBE against r2SCAN": {"on_each_member's_sign": {"agree": 3, "disagree": 0}, "on_each_pair's_order": {"agree": 3, "disagree": 0}, "mean_difference": -191.0, "mean_absolute_difference_as_percent_of_the_mean_size": 11.6, "mean_absolute_difference_in_changes_between_members_as_percent_of_their_mean_size": 8.6}, "LDA against r2SCAN": {"on_each_member's_sign": {"agree": 3, "disagree": 0}, "on_each_pair's_order": {"agree": 3, "disagree": 0}, "mean_difference": 131.0, "mean_absolute_difference_as_percent_of_the_mean_size": 7.9, "mean_absolute_difference_in_changes_between_members_as_percent_of_their_mean_size": 14.1}}}]}